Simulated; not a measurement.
{"material": "Fm-3m NbN(100) on Ia-3 In₂O₃(100)", "family": "metals on semiconductors and insulators", "design": {"substrate": "In2O3", "film": "NbN", "fit": 1}, "method": "One abrupt interface between two stoichiometric slabs in vacuum, at 0 K, with the film strained to the substrate. Indices are on the axes of each space group's standard setting. Each crystal was relaxed beforehand in r²SCAN+rVV10 in VASP. The learned potential PET-MAD ranked its faces and endings, and with D3 chose the arrangement, and but for magnetic metals and some other magnets set the film's thinning and inner displacements and each slab's far face, which DFT holds as they are. r²SCAN+rVV10 in our DFT code (PAW, 480 eV, dipole correction) relaxed up to 6 Å on each side of the interface, and the same atoms of each slab alone, for up to three pairs of endings. The values are those of the pair whose joined cell has the lowest energy in that DFT, once their unlike far faces are allowed for. The joined cells have the same atoms, and what one far face costs more than another is taken from single points of the same method, on slabs as wide as one repeat of the ending, which have those far faces, as the potential relaxed them, under the same top. Band edges are those of the unstrained bulk crystals in HSE06, plus any spin–orbit shift, lined up by the atoms' potentials in each slab's middle, and followed to the interface along any field there. The spin–orbit shifts of In₂O₃ are from r²SCAN in VASP.", "check_against_measurements": {"summary": "The barriers were compared with published measurements on 249 pairs, whatever face was measured and with a pair's two barriers related by its measured gap, and were 0.45 eV off for electrons and 0.53 for holes (root mean square), with the largest misses on wide gaps. Their differences between two substrates under one metal beat predicting none, though for electrons only narrowly without the gaps of over 5 eV, but those between two metals on one substrate didn't: they were 0.44 eV off against 0.38, though 70% of those measured at 0.2 eV or more had the right sign. The works were compared with those of 62 pairs, mostly from liquid drops on ceramics or glass and then raised by 28% (the median by which the solid metals' calculated surface energies exceed their liquids' measured surface tensions), and were 0.76 J/m² too high on average, most of all on nitrides, SiC and diamond, and their differences were worse than predicting none (1.04 against 0.54 J/m²). The dipole is unchecked. Where two metals' barriers were calculated to differ by 0.65 eV or more, the measured difference was typically a third of that, so a ranking of metals is the calculation's, and may not hold in real contacts. The 25 electron barriers that were calculated at 0.6 eV or less, with 1.5 eV or more for holes, were 0.5 eV too low on average. About a fifth of the library was added after this comparison: most of its magnets, ordered alloys and semimetals, every crystal of over 24 atoms, and those with Pr, Nd or a noble gas. Eleven electron barriers with those metals, seven of them Cr's, were then 0.77 eV off, or 0.43 without Cr on BN, which was 2.2 eV too low. Three more were stopped unfinished.", "properties": {"electron barrier": {"bar": "missed, with an error in a change of substrate of 0.63 eV, against a bar of 0.40 and 1.31 for predicting no change", "least_change_taken_as_resolved": "0.65 eV"}, "hole barrier": {"bar": "missed, with an error in a change of substrate of 0.80 eV, against a bar of 0.40 and 1.71 for predicting no change", "least_change_taken_as_resolved": "0.8 eV"}}, "failed": {"a barrier's change between two metals on one substrate": "an error of 0.44 eV, against a bar of 0.40 and 0.38 for predicting no change", "work of separation": "an error in a change of 1.04 J/m², against a bar of 0.45 and 0.54 for predicting no change"}}, "known_limit": "Against measurements of liquid metals on crystals with a gap, this method's works of separation did worse than predicting no change. They are those of ideal, clean faces, and can be many times the measured ones, above all on diamond, SiC and nitrides.", "warnings": ["Only those faces of In₂O₃ that have small cells were tried, so it may have one of lower energy.", "Nothing tests how far the two crystals would react in time, or whether this interface could be grown. Other faces, endings or oxygen contents can give very different values."], "caution": "Some of these results are doubtful; see the notes after them.", "substrate": {"formula": "In2O3", "space_group": "Ia-3", "lattice_lengths_A": [10.15, 10.15, 10.15], "face": "(100)", "cells_in_the_ending": 1, "outer_planes_before_relaxing": "O, In₂ at 1.2 Å, In₂ at 1.5 Å, O₇ at 2.4 Å (the cut goes through a plane of O₈, and leaves it partly filled, with O)", "on_the_relaxed_bare_face": "each element's outermost atom lies at a depth of 0.0 Å for O and 1.2 Å for In", "hse06_gap_eV": 2.6, "r2scan_rvv10_gap_without_spin_orbit_coupling_eV": 1.61, "spin_orbit_coupling_included": true, "bare_ionisation_energy_eV": 8.23, "bare_electron_affinity_eV": 5.63}, "film": {"formula": "NbN", "space_group": "Fm-3m", "lattice_lengths_A": [4.404, 4.404, 4.404], "face": "(100)", "cells_in_the_ending": 1, "outer_planes_before_relaxing": "NbN, NbN at 2.2 Å", "on_the_relaxed_bare_face": "each element's outermost atom lies at a depth of 0.0 Å for N and 0.3 Å for Nb", "note": "The lattice lengths are the unstrained crystal's, and the bare levels the strained film's.", "bare_work_function_eV": 2.93}, "fit": "10 cells of NbN(100) on 1 of In₂O₃(100), with [021] along [001], in 103.0 Å² and 280 atoms; the film is strained by +3.1% and +3.1% in the plane and −0.9% along its normal", "values": {"electron_barrier_eV": -0.32, "hole_barrier_eV": 2.92, "work_of_separation_J_per_m2": 1.54, "shortest_distance_across_A": 1.73, "interface_dipole_eV": -2.38}, "standard_errors": {"electron_barrier_eV": 0.32, "hole_barrier_eV": 0.32, "interface_dipole_eV": 0.32}, "definitions": {"electron_barrier_eV": "The substrate's conduction edge less the Fermi level.", "hole_barrier_eV": "The Fermi level less the substrate's valence edge.", "work_of_separation_J_per_m2": "The energy to part the interface into two relaxed slabs, with the film still strained.", "shortest_distance_across_A": "The shortest distance between an atom of the substrate and one of the film.", "interface_dipole_eV": "How far joining raises the film's levels against the substrate's, from where a common vacuum level puts them.", "standard_errors": "Rough allowances for tied endings, a field in a slab, charge in r²SCAN's bands or a semimetal's gap on the k-mesh. They aren't statistical, and leave out the method's own error."}, "search": ["the learned potential PET-MAD, with D3's dispersion, relaxed 32 placings of 2 pairs of endings, and has a work of separation of 1.42 J/m² for this one", "In₂O₃ ends, before relaxing and in one cell of its face, in O, In₂ at 1.2 Å, In₂ at 1.5 Å, O₇ at 2.4 Å (the cut goes through a plane of O₈, and leaves it partly filled, with O)", "NbN ends, before relaxing and in one cell of its face, in NbN, NbN at 2.2 Å"], "other_endings": ["in the same DFT with In₂O₃ ending in O₂, In₂ at 1.2 Å, In₂ at 1.5 Å, O₆ at 2.3 Å (the cut goes through a plane of O₈, and leaves it partly filled, with O₂), which ranks 0.15 J/m² behind: electron barrier −0.27 eV, hole barrier 2.87 eV, dipole −2.61 eV and work of separation 1.64 J/m², with a bare ionisation energy of 8.41 eV for In₂O₃ and Nb–O nearest across (its joined cell's furthest atom, of O, moved 2.76 Å; less sure, for charge in r²SCAN's own bands, a negative barrier, states deep in a bare slab's gap, a rearranged joined cell, the start of a reaction or of mixing and an unsettled relaxation)"], "bonding": "shortest distance across 1.73 Å (Nb–O, the film's atom first); contacts within 1.17 times their covalent radii and 0.7 Å of both atoms' shortest: Nb–O 2.9 per nm² at 1.73–1.87 Å, Nb–In 2.9 per nm² at 2.90–2.97 Å", "structure": {"cell_A": [[10.15, 0.0, 0.0], [0.0, 10.15, 0.0], [0.0, 0.0, 50.4]], "symbols": "O In In In In O O O O O O O O O O O In In In In In In In In O O O O O O O O O O O O In In In In In In In In O O O O O O O O O O O O In In In In In In In In O O O O O O O O O O O O In In In In In In In In O O O O O O O O O O O O In In In In In In In In O O O O O O O O O O O O In In In In In In In In O O O O O O O O O O O O In In In In In In In In O O O O O O O O O O O In In In In O Nb N Nb N Nb N Nb N Nb N Nb N Nb N Nb N Nb N Nb N Nb N Nb N Nb N Nb N Nb N Nb N Nb N Nb N Nb N Nb N Nb N Nb N Nb N Nb N Nb N Nb N Nb N Nb N Nb N Nb N Nb N Nb N Nb N Nb N Nb N Nb N Nb N Nb N Nb N Nb N Nb N Nb N Nb N Nb N Nb N Nb N Nb N Nb N Nb N Nb N Nb N Nb N Nb N Nb N Nb N Nb N Nb N Nb N Nb N Nb N", "substrate_atoms": 160, "positions_from_the_learned_potential_A": [[9.06, 6.18, 7.64], [4.91, 7.55, 9.16], [9.81, 7.58, 8.85], [2.46, 0.05, 9.38], [8.01, 5.12, 9.06], [1.59, 8.31, 9.29], [9.25, 3.57, 9.85], [6.76, 7.0, 9.4], [3.76, 1.6, 9.74], [3.71, 6.11, 9.94], [8.89, 9.05, 9.93], [6.85, 0.97, 9.94], [6.5, 4.15, 10.13], [1.1, 1.17, 10.39], [9.12, 6.37, 10.52], [4.01, 9.01, 10.24], [7.69, 7.78, 11.24], [7.72, 2.53, 10.96], [2.57, 2.4, 11.31], [2.56, 7.49, 11.19], [5.23, 0.53, 11.08], [10.04, 4.73, 11.39], [10.08, 9.92, 11.36], [5.19, 5.23, 11.28], [9.01, 1.28, 12.25], [3.97, 3.8, 12.18], [6.16, 8.99, 12.16], [1.17, 6.22, 12.2], [3.58, 1.02, 12.56], [1.59, 8.98, 12.44], [6.66, 6.25, 12.5], [8.54, 3.94, 12.62], [3.91, 6.59, 12.64], [6.3, 1.67, 12.62], [8.94, 8.68, 12.78], [1.24, 3.5, 12.55], [2.58, 5.07, 13.43], [7.54, 0.09, 13.42], [9.78, 2.54, 13.78], [0.34, 7.61, 13.76], [5.43, 7.64, 13.73], [4.77, 2.49, 13.78], [7.59, 5.09, 14.1], [2.55, 10.12, 14.08], [6.28, 3.51, 14.86], [3.87, 8.58, 14.86], [1.2, 1.57, 14.86], [8.95, 6.64, 14.86], [6.64, 9.04, 14.95], [8.58, 1.11, 14.95], [3.51, 3.96, 14.95], [1.57, 6.19, 14.95], [1.11, 8.95, 15.32], [6.19, 6.28, 15.32], [3.96, 1.2, 15.32], [9.04, 3.87, 15.32], [2.54, 2.54, 16.28], [2.54, 7.61, 16.28], [7.61, 7.61, 16.28], [7.61, 2.54, 16.28], [0.0, 5.42, 16.28], [5.08, 9.81, 16.28], [5.08, 4.73, 16.28], [0.0, 0.34, 16.28], [3.96, 6.28, 17.25], [9.04, 8.95, 17.25], [1.11, 3.87, 17.25], [6.19, 1.2, 17.25], [8.58, 6.19, 17.62], [6.64, 3.96, 17.62], [1.57, 1.11, 17.62], [3.51, 9.04, 17.62], [8.95, 1.57, 17.71], [1.2, 6.64, 17.71], [3.87, 3.51, 17.71], [6.28, 8.58, 17.71], [7.61, 0.0, 18.48], [2.54, 5.08, 18.48], [4.73, 7.61, 18.82], [5.42, 2.54, 18.82], [0.34, 2.54, 18.82], [9.81, 7.61, 18.82], [2.54, 0.0, 19.16], [7.61, 5.08, 19.16], [1.2, 8.58, 19.93], [8.95, 3.51, 19.93], [6.28, 6.64, 19.93], [3.87, 1.57, 19.93], [1.57, 3.96, 20.02], [3.51, 6.19, 20.02], [8.58, 9.04, 20.02], [6.64, 1.11, 20.02], [6.19, 3.87, 20.39], [1.11, 1.2, 20.39], [9.04, 6.28, 20.39], [3.96, 8.95, 20.39], [7.61, 7.61, 21.36], [7.61, 2.54, 21.36], [2.54, 2.54, 21.36], [2.54, 7.61, 21.36], [5.08, 0.34, 21.36], [0.0, 4.73, 21.36], [0.0, 9.81, 21.36], [5.08, 5.42, 21.36], [9.04, 1.2, 22.33], [3.96, 3.87, 22.33], [6.19, 8.95, 22.33], [1.11, 6.28, 22.33], [3.51, 1.11, 22.7], [1.57, 9.04, 22.7], [6.64, 6.19, 22.7], [8.58, 3.96, 22.7], [3.87, 6.64, 22.79], [6.28, 1.57, 22.79], [8.95, 8.58, 22.79], [1.2, 3.51, 22.79], [2.55, 5.04, 23.51], [7.62, 0.04, 23.51], [9.82, 2.53, 23.88], [0.3, 7.57, 23.86], [5.39, 7.65, 23.88], [4.72, 2.54, 23.86], [7.62, 5.12, 24.22], [2.57, 10.11, 24.22], [6.27, 3.55, 24.9], [3.87, 8.61, 25.19], [1.21, 1.47, 24.91], [8.94, 6.66, 25.24], [6.61, 9.14, 25.02], [8.59, 1.17, 25.2], [3.47, 3.92, 25.08], [1.51, 6.09, 25.01], [1.1, 8.84, 25.43], [6.21, 6.35, 25.42], [4.05, 1.17, 25.48], [9.03, 3.88, 25.47], [2.53, 2.42, 26.37], [2.46, 7.48, 26.34], [7.53, 7.8, 26.39], [7.51, 2.61, 26.37], [0.06, 5.31, 26.41], [5.21, 9.92, 26.47], [5.09, 4.79, 26.36], [10.14, 0.19, 26.38], [3.89, 6.28, 27.29], [8.77, 9.18, 27.44], [1.08, 3.67, 27.47], [6.42, 1.24, 27.62], [6.7, 4.1, 27.6], [1.51, 0.93, 27.59], [4.31, 0.39, 29.63], [8.64, 2.39, 29.65], [1.09, 6.56, 27.75], [3.91, 3.41, 27.75], [6.06, 8.51, 27.74], [7.32, 9.79, 28.92], [2.55, 5.06, 28.22], [5.61, 2.91, 28.98], [1.03, 2.18, 29.18], [2.17, 4.3, 30.05], [1.31, 6.56, 42.5], [2.33, 4.53, 42.76], [2.33, 4.53, 40.59], [1.31, 6.55, 40.44], [1.31, 6.56, 38.3], [2.32, 4.53, 38.3], [2.43, 4.66, 36.09], [1.16, 6.55, 36.18], [1.48, 6.55, 34.02], [2.3, 4.46, 33.89], [2.43, 4.88, 31.79], [1.34, 6.62, 31.8], [2.33, 9.6, 42.5], [3.35, 7.57, 42.76], [3.35, 7.57, 40.59], [2.33, 9.6, 40.44], [2.32, 9.61, 38.3], [3.34, 7.58, 38.3], [3.27, 7.4, 36.13], [2.49, 9.62, 36.16], [2.21, 9.68, 33.97], [3.4, 7.73, 34.0], [3.35, 7.65, 32.0], [2.32, 9.61, 31.72], [3.34, 2.5, 42.5], [4.36, 0.47, 42.76], [4.36, 0.46, 40.59], [3.34, 2.49, 40.44], [3.34, 2.5, 38.3], [4.35, 0.47, 38.3], [4.47, 0.63, 36.12], [3.19, 2.5, 36.17], [3.55, 2.4, 33.98], [4.36, 0.37, 33.94], [4.32, 0.42, 31.37], [3.5, 2.35, 31.86], [8.42, 7.57, 42.5], [9.44, 5.54, 42.76], [9.44, 5.54, 40.59], [8.42, 7.57, 40.44], [8.41, 7.58, 38.3], [9.43, 5.55, 38.3], [9.35, 5.35, 36.11], [8.58, 7.55, 36.14], [8.24, 7.62, 33.94], [9.48, 5.63, 33.97], [9.15, 5.42, 31.98], [8.41, 7.47, 31.74], [9.43, 0.47, 42.5], [0.3, 8.59, 42.76], [0.3, 8.59, 40.59], [9.43, 0.46, 40.44], [9.43, 0.47, 38.3], [0.29, 8.59, 38.3], [0.4, 8.74, 36.11], [9.28, 0.45, 36.17], [9.59, 0.48, 33.98], [0.23, 8.5, 33.97], [0.4, 8.57, 31.96], [9.46, 0.39, 31.78], [0.3, 3.51, 42.5], [1.32, 1.48, 42.76], [1.32, 1.48, 40.59], [0.3, 3.51, 40.44], [0.29, 3.52, 38.3], [1.31, 1.49, 38.3], [1.22, 1.34, 36.11], [0.49, 3.51, 36.18], [0.12, 3.52, 34.02], [1.39, 1.63, 33.96], [1.24, 1.33, 31.9], [0.12, 3.52, 31.89], [5.37, 8.59, 42.5], [6.39, 6.56, 42.76], [6.39, 6.56, 40.59], [5.37, 8.58, 40.44], [5.37, 8.59, 38.3], [6.38, 6.56, 38.3], [6.48, 6.72, 36.11], [5.22, 8.6, 36.16], [5.53, 8.58, 33.97], [6.34, 6.44, 33.97], [6.33, 6.59, 31.96], [5.36, 8.55, 31.74], [6.39, 1.48, 42.5], [7.41, 9.6, 42.76], [7.41, 9.6, 40.59], [6.39, 1.48, 40.44], [6.38, 1.49, 38.3], [7.4, 9.61, 38.3], [7.33, 9.42, 36.14], [6.57, 1.47, 36.18], [6.29, 1.52, 34.01], [7.48, 9.71, 33.98], [7.36, 9.43, 31.85], [6.41, 1.33, 31.81], [7.4, 4.53, 42.5], [8.42, 2.5, 42.76], [8.42, 2.5, 40.59], [7.4, 4.52, 40.44], [7.4, 4.53, 38.3], [8.41, 2.5, 38.3], [8.54, 2.63, 36.12], [7.26, 4.51, 36.16], [7.52, 4.4, 33.97], [8.4, 2.37, 33.93], [8.51, 2.43, 31.41], [7.35, 4.41, 31.74], [4.36, 5.54, 42.5], [5.38, 3.51, 42.76], [5.38, 3.51, 40.59], [4.36, 5.54, 40.44], [4.35, 5.55, 38.3], [5.37, 3.52, 38.3], [5.29, 3.33, 36.12], [4.53, 5.52, 36.19], [4.21, 5.62, 34.03], [5.37, 3.63, 33.96], [5.53, 3.17, 31.86], [4.33, 5.64, 31.79]], "relaxed_positions_A": [[9.06, 6.18, 7.64], [4.91, 7.55, 9.16], [9.81, 7.58, 8.85], [2.46, 0.05, 9.38], [8.01, 5.12, 9.06], [1.59, 8.31, 9.29], [9.25, 3.57, 9.85], [6.76, 7.0, 9.4], [3.76, 1.6, 9.74], [3.71, 6.11, 9.94], [8.89, 9.05, 9.93], [6.85, 0.97, 9.94], [6.5, 4.15, 10.13], [1.1, 1.17, 10.39], [9.12, 6.37, 10.52], [4.01, 9.01, 10.24], [7.69, 7.78, 11.24], [7.72, 2.53, 10.96], [2.57, 2.4, 11.31], [2.56, 7.49, 11.19], [5.23, 0.53, 11.08], [10.04, 4.73, 11.39], [10.08, 9.92, 11.36], [5.19, 5.23, 11.28], [9.01, 1.28, 12.25], [3.97, 3.8, 12.18], [6.16, 8.99, 12.16], [1.17, 6.22, 12.2], [3.58, 1.02, 12.56], [1.59, 8.98, 12.44], [6.66, 6.25, 12.5], [8.54, 3.94, 12.62], [3.91, 6.59, 12.64], [6.3, 1.67, 12.62], [8.94, 8.68, 12.78], [1.24, 3.5, 12.55], [2.58, 5.07, 13.43], [7.54, 0.09, 13.42], [9.78, 2.54, 13.78], [0.34, 7.61, 13.76], [5.43, 7.64, 13.73], [4.77, 2.49, 13.78], [7.59, 5.09, 14.1], [2.55, 10.12, 14.08], [6.28, 3.51, 14.86], [3.87, 8.58, 14.86], [1.2, 1.57, 14.86], [8.95, 6.64, 14.86], [6.64, 9.04, 14.95], [8.58, 1.11, 14.95], [3.51, 3.96, 14.95], [1.57, 6.19, 14.95], [1.11, 8.95, 15.32], [6.19, 6.28, 15.32], [3.96, 1.2, 15.32], [9.04, 3.87, 15.32], [2.54, 2.54, 16.28], [2.54, 7.61, 16.28], [7.61, 7.61, 16.28], [7.61, 2.54, 16.28], [0.0, 5.42, 16.28], [5.08, 9.81, 16.28], [5.08, 4.73, 16.28], [0.0, 0.34, 16.28], [3.96, 6.28, 17.25], [9.04, 8.95, 17.25], [1.11, 3.87, 17.25], [6.19, 1.2, 17.25], [8.58, 6.19, 17.62], [6.64, 3.96, 17.62], [1.57, 1.11, 17.62], [3.51, 9.04, 17.62], [8.95, 1.57, 17.71], [1.2, 6.64, 17.71], [3.87, 3.51, 17.71], [6.28, 8.58, 17.71], [7.61, 0.0, 18.48], [2.54, 5.08, 18.48], [4.73, 7.61, 18.82], [5.42, 2.54, 18.82], [0.34, 2.54, 18.82], [9.81, 7.61, 18.82], [2.54, 0.0, 19.16], [7.61, 5.08, 19.16], [1.2, 8.58, 19.93], [8.95, 3.51, 19.93], [6.28, 6.64, 19.93], [3.87, 1.57, 19.93], [1.57, 3.96, 20.02], [3.51, 6.19, 20.02], [8.58, 9.04, 20.02], [6.64, 1.11, 20.02], [6.19, 3.87, 20.39], [1.11, 1.2, 20.39], [9.04, 6.28, 20.39], [3.96, 8.95, 20.39], [7.61, 7.61, 21.36], [7.61, 2.54, 21.36], [2.54, 2.54, 21.36], [2.54, 7.61, 21.36], [5.08, 0.34, 21.36], [0.0, 4.73, 21.36], [0.0, 9.81, 21.36], [5.08, 5.42, 21.36], [9.04, 1.2, 22.33], [3.96, 3.87, 22.33], [6.19, 8.95, 22.33], [1.11, 6.28, 22.33], [3.51, 1.11, 22.7], [1.57, 9.04, 22.7], [6.64, 6.19, 22.7], [8.58, 3.96, 22.7], [3.87, 6.64, 22.79], [6.28, 1.57, 22.79], [8.95, 8.58, 22.79], [1.2, 3.51, 22.79], [2.55, 5.04, 23.52], [7.62, 0.04, 23.53], [9.83, 2.53, 23.89], [0.31, 7.57, 23.87], [5.38, 7.65, 23.9], [4.72, 2.54, 23.88], [7.62, 5.11, 24.23], [2.57, 10.1, 24.23], [6.27, 3.55, 24.91], [3.87, 8.6, 25.2], [1.22, 1.48, 24.91], [8.94, 6.65, 25.22], [6.6, 9.14, 25.02], [8.59, 1.17, 25.19], [3.48, 3.92, 25.08], [1.52, 6.1, 25.01], [1.11, 8.85, 25.42], [6.2, 6.34, 25.42], [4.05, 1.16, 25.48], [9.04, 3.88, 25.46], [2.53, 2.42, 26.4], [2.47, 7.48, 26.36], [7.53, 7.78, 26.38], [7.52, 2.61, 26.38], [0.08, 5.31, 26.41], [5.22, 9.93, 26.49], [5.09, 4.79, 26.39], [10.15, 0.19, 26.38], [3.88, 6.27, 27.31], [8.79, 9.16, 27.4], [1.08, 3.69, 27.46], [6.45, 1.24, 27.62], [6.71, 4.12, 27.61], [1.51, 0.94, 27.59], [4.31, 0.47, 29.5], [8.65, 2.4, 29.68], [1.1, 6.55, 27.75], [3.92, 3.42, 27.75], [6.07, 8.51, 27.74], [7.37, 9.75, 28.93], [2.55, 5.05, 28.29], [5.61, 2.88, 28.99], [1.0, 2.2, 29.22], [2.09, 4.24, 30.08], [1.25, 6.52, 42.54], [2.27, 4.49, 42.8], [2.26, 4.49, 40.62], [1.25, 6.52, 40.48], [1.24, 6.53, 38.33], [2.25, 4.5, 38.33], [2.27, 4.56, 36.02], [1.23, 6.58, 36.25], [1.42, 6.49, 34.11], [2.19, 4.38, 33.85], [2.33, 4.89, 31.82], [1.3, 6.63, 31.84], [2.26, 9.57, 42.54], [3.28, 7.54, 42.8], [3.28, 7.54, 40.62], [2.26, 9.56, 40.48], [2.25, 9.58, 38.33], [3.27, 7.55, 38.33], [3.36, 7.52, 36.19], [2.43, 9.55, 36.1], [2.23, 9.63, 33.88], [3.34, 7.69, 33.96], [3.3, 7.75, 31.94], [2.38, 9.65, 31.61], [3.28, 2.46, 42.54], [4.3, 0.43, 42.8], [4.29, 0.43, 40.62], [3.28, 2.46, 40.48], [3.27, 2.47, 38.33], [4.28, 0.44, 38.33], [4.36, 0.67, 36.18], [3.1, 2.52, 36.19], [3.41, 2.32, 33.99], [4.36, 0.38, 33.95], [4.33, 0.44, 31.23], [3.46, 2.27, 31.92], [8.35, 7.54, 42.54], [9.37, 5.51, 42.8], [9.37, 5.51, 40.62], [8.35, 7.53, 40.48], [8.34, 7.55, 38.33], [9.36, 5.52, 38.33], [9.41, 5.32, 36.15], [8.52, 7.47, 36.22], [8.16, 7.57, 34.09], [9.4, 5.6, 34.01], [9.02, 5.4, 32.04], [8.31, 7.46, 31.87], [9.37, 0.43, 42.54], [0.24, 8.55, 42.8], [0.23, 8.55, 40.62], [9.37, 0.43, 40.48], [9.36, 0.44, 38.33], [0.22, 8.56, 38.33], [0.34, 8.79, 36.18], [9.2, 0.48, 36.24], [9.52, 0.44, 34.1], [0.17, 8.47, 34.02], [0.44, 8.61, 32.01], [9.44, 0.41, 31.9], [0.23, 3.48, 42.54], [1.25, 1.45, 42.8], [1.25, 1.45, 40.62], [0.23, 3.47, 40.48], [0.22, 3.49, 38.33], [1.24, 1.46, 38.33], [1.18, 1.22, 36.19], [0.41, 3.38, 36.24], [0.06, 3.51, 34.08], [1.29, 1.6, 34.01], [1.28, 1.24, 31.93], [0.03, 3.54, 31.97], [5.31, 8.55, 42.54], [6.33, 6.52, 42.8], [6.32, 6.52, 40.62], [5.31, 8.55, 40.48], [5.3, 8.56, 38.33], [6.31, 6.53, 38.33], [6.39, 6.69, 36.14], [5.22, 8.62, 36.11], [5.46, 8.55, 33.86], [6.24, 6.38, 34.02], [6.17, 6.69, 32.0], [5.27, 8.63, 31.64], [6.32, 1.45, 42.54], [7.34, 9.57, 42.8], [7.34, 9.57, 40.62], [6.32, 1.44, 40.48], [6.31, 1.46, 38.33], [7.33, 9.58, 38.33], [7.27, 9.32, 36.23], [6.49, 1.42, 36.2], [6.29, 1.47, 34.02], [7.44, 9.66, 34.05], [7.26, 9.53, 31.89], [6.39, 1.31, 31.81], [7.34, 4.49, 42.54], [8.36, 2.46, 42.8], [8.35, 2.46, 40.62], [7.34, 4.49, 40.48], [7.33, 4.5, 38.33], [8.34, 2.47, 38.33], [8.44, 2.67, 36.16], [7.25, 4.56, 36.19], [7.35, 4.32, 34.03], [8.37, 2.34, 33.94], [8.41, 2.45, 31.44], [7.26, 4.43, 31.78], [4.29, 5.51, 42.54], [5.31, 3.48, 42.8], [5.31, 3.48, 40.62], [4.29, 5.5, 40.48], [4.28, 5.52, 38.33], [5.3, 3.49, 38.33], [5.2, 3.26, 36.19], [4.35, 5.45, 36.24], [4.08, 5.58, 34.11], [5.24, 3.57, 34.02], [5.56, 3.21, 31.9], [4.23, 5.65, 31.86]], "largest_force_eV_per_A": 0.078}, "notes_on_the_results": {"warnings": ["Alone, the slab of In₂O₃ has states deep in its gap, as a face that isn't fully reconstructed does. Its bare levels, the dipole and the work may therefore be far from a real surface's, and so may the line-up where the crystals hardly bond.", "The Fermi level has reached r²SCAN's own conduction band, whose carriers hold it back, so the barriers are less sure. The edges are read just behind the relaxed atoms.", "A negative barrier's size isn't reliable, since the edges were corrected after the charge had settled, and the k-mesh misses the band's extremum. It means that there is little or no barrier, and that the other is about the gap.", "The joined cell has rearranged, moving an atom of O in In₂O₃ by 2.5 Å, and another search could end elsewhere.", "The crystals have begun to react or mix, and the values include that. These atoms have lost at least half of their shortest bonds to their own crystal, and are bonded to the other: 2 O of In₂O₃ (from In to Nb).", "Alone, the slab of In₂O₃ has rearranged, moving an atom of O by 2.9 Å, much as in the joined cell. Its bare levels are that slab's, and the work is measured against it.", "Relaxation hadn't settled in the film alone (0.15 eV/Å).", "The comparison with measurements ranked the pairs of endings by their works of separation less the learned potential's costs of cutting their faces, and wasn't repeated with this ranking."]}, "run_times": ["structure search with the learned potential PET-MAD and D3 (280 atoms): 1,327 s on 16 vCPUs (AMD EPYC).", "r²SCAN+rVV10 potentials and edges of a bulk crystal in our DFT code (40 atoms): 42 s on 16 vCPUs (Intel Xeon).", "HSE06 band edges of a bulk crystal in our DFT code (40 atoms): 15 s on 60 vCPUs (AMD EPYC).", "r²SCAN+rVV10 relaxation of a slab in our DFT code, 9 runs (120 to 280 atoms): 152 to 3,523 s each on 16 vCPUs (AMD EPYC, Intel Xeon).", "r²SCAN+rVV10 single point of a slab in our DFT code, 2 runs (280 atoms): 529 to 816 s each on 60 vCPUs (Intel Xeon).", "r²SCAN+rVV10 single point of a slab in our DFT code, 3 runs (120 to 160 atoms): 185 to 242 s each on 16 vCPUs (AMD EPYC).", "r²SCAN+rVV10 single points of two or three slabs that differ in their far faces, for the ranking, in our DFT code (160 atoms): 107 s on 16 vCPUs (Intel Xeon).", "HSE06 band edges of In₂O₃, at listed points and over the zone, in our DFT code (40 atoms): 23 s on 16 vCPUs (Intel Xeon)."]}